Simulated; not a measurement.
{"formula": "Sr2Gd2Ge2O", "space_group": "I4/mmm", "property": "orbital make-up of the electronic states", "method": {"name": "r²SCAN, with Löwdin's projections of the states", "program": "our DFT code", "known_error": "In our tests on 61 crystals, our DFT code and VASP agreed within 0.05 eV on a centre and 1 point on a share nine times in ten, but another choice of orbitals often changes a share by 10 to 60% of itself, and typically moves a centre by 0.1 eV, or by 0.3 for an early metal's d and 0.7 for a metal's p."}, "notes": ["Our DFT code projects the states on free atoms' orbitals, made orthogonal by Löwdin's method, and our own script averages over energy, so counts and shares are approximate.", "A shell's centre is the mean energy of the middle 80% of its filled states, over all its element's atoms, and its marks are the means around their 10% and 90% points. Its count includes its share of the bonds, so a formally empty shell has one too.", "What a shell has below the lowest energy that is counted, as in the 2s bands of N, O and F, is left out, so its count can be short.", "r²SCAN puts Gd's filled 4f states about 3 eV too high, and its empty ones too low.", "Energies are from the Fermi level, and states are counted down to −12 eV, or −17 for Ge 4s. A shell may have gaps between its marks, so its centre is a mean and needn't be a level. Weight in a distant band can pull a mark far out, and the centre too.", "Densities of states are of both spins, and are converged to about 5%, except beside narrow peaks and in dips. Those at the Fermi level are averaged over about 0.1 eV, so beside a steep edge they take in its tail.", "The rest of the states lies in shells that aren't named, such as most elements' outer s, or in no orbital, as between the atoms. Most metals' empty p shells aren't projected on, so their neighbours' counts and shares take in part of that weight.", "The empty d shell of Sr is projected on for the shares, and not for the counts.", "The d shells of Sr and Gd are wide enough to take in part of the neighbours' states, so their weight in the filled states and at the Fermi level can be too high.", "These states are calculated without spin–orbit coupling, which would split Gd 4f.", "The remaining notes are on the crystal's structure and ground state.", "r²SCAN can choose the wrong magnetic order in a metal."], "caution": "The crystal's structure or ground state is in some doubt; see the notes after the results.", "values": {"filled_shells": {"Gd 5d": {"electrons_per_atom": 1.8, "centre_eV": -2.96, "lower_mark_eV": -7.2, "upper_mark_eV": -0.9}, "Gd 4f": {"electrons_per_atom": 7.1, "centre_eV": -5.4, "lower_mark_eV": -5.7, "upper_mark_eV": -5.2}, "Ge 4s": {"electrons_per_atom": 1.5, "centre_eV": -7.72, "lower_mark_eV": -8.1, "upper_mark_eV": -6.2}, "Ge 4p": {"electrons_per_atom": 3.8, "centre_eV": -1.42, "lower_mark_eV": -2.5, "upper_mark_eV": -0.5}, "O 2p": {"electrons_per_atom": 4.9, "centre_eV": -5.47, "lower_mark_eV": -6.4, "upper_mark_eV": -4.4}}, "states_at_the_fermi_level_per_eV_per_atom": 0.1, "mean_states_per_eV_per_atom_in_ranges_from_the_fermi_level": {"−1.5 to 0 eV": 0.61, "−0.3 to 0 eV": 0.24, "0 to 0.3 eV": 0.1, "0 to 1.5 eV": 0.65}, "shares_at_the_fermi_level_percent": {"Ge 4p": 53, "Gd 5d": 22, "Sr 4d": 12, "O 2p": 2, "Ge 4s": 2, "Gd 4f": 1, "the rest": 8}, "states_at_the_fermi_level_per_eV_per_atom_of_its_element": {"Sr 4d": 0.042, "Gd 5d": 0.076, "Gd 4f": 0.005, "Ge 4s": 0.006, "Ge 4p": 0.19, "O 2p": 0.014}}, "structure": {"cell": {"a": 4.7, "c": 16.521}, "sites": [["Sr", "4e", 0, 0, 0.1764], ["Gd", "4c", 0, 0.5, 0], ["Ge", "4e", 0, 0, 0.376], ["O", "2a", 0, 0, 0]], "relaxed_in": "r²SCAN", "starting_structure": "a guess, made by putting other elements into another crystal's structure, and relaxing or resizing it with learned potentials"}, "ground_state": {"method": "r²SCAN", "program": "our DFT code", "energy_above_hull_meV_per_atom": 0, "magnetic_order": "ferromagnetic", "kind_of_order_is_decided_in_this_method": false}, "notes_on_the_results": {"notes": ["Within 1.5 eV of the Fermi level the density of states, per eV and atom and averaged over about 0.1 eV, is highest (2.82) at the upper end of that range. Within 1.5 eV of the Fermi level it is lowest (0.084) at +0.05 eV.", "The remaining notes are on the crystal's structure and ground state.", "The magnetic order is undecided, since the lowest states are too close to rank with confidence."]}, "run_times": {"this_property": ["Our DFT code, r²SCAN single point with density of states, 2 runs (7 atoms, 8×8×8 k-mesh, 15×15×15 k-mesh for the density of states, spin-polarised): 56 to 78 s each on 16 vCPUs (Intel Xeon).", "Of these, the runs added for the analysis of the shells (methods run: r²SCAN) used 15 vCPU-minutes.", "Of these, the runs added for the analysis of the Fermi level (methods run: r²SCAN) used 21 vCPU-minutes.", "A calculation may also rest on runs that weren't added for it."]}}